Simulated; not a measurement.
{"title": "Ordered monolayers of R–CH=CH₂ (R = dodecyl) on Si(111), with one H on each top Si atom", "method": "Plane-wave PAW DFT in VASP 6.6.1, at 0 K with no vibrations. rev-vdW-DF2 relaxed the structures, and r²SCAN+rVV10, optB88-vdW and BEEF-vdW are single points on those. The three vdW-DFs use VASP's recommended PAW datasets at 500 eV, and r²SCAN+rVV10 harder ones at 600 eV. The single points have real-space projectors, a dipole correction and on a metal a finer mesh of k-points than the relaxations. Smearing is Gaussian, of 0.15 eV on a metal and otherwise 0.03, and energies are extrapolated to none. At each density, rigid molecules with extended chains were packed from random starts, the learned potential PET-MAD-S with D3 relaxed and varied the best of those, and DFT relaxed the lowest few. The free molecule is the lowest of up to four conformers, with its chain extended. Where a layer seemed to lie too high it had a further start, which was built from a like layer with another tail or on a like face, or came from a longer search on the potential.", "known_errors": "This kind of calculation missed our marks against measured monolayers, each of which was compared at its measured density, or else at the one with the lowest energy per molecule. For 33 layers the change of work function was off by 0.5 to 0.6 eV (69 to 87%, by the functional), mostly too negative, which is about as poor as guessing one value. Only 8 of those were measured from a clean face, and there rev-vdW-DF2 was off by 0.4 eV (56%). The tilts of 22 were off by 23° (109%), mostly too large. The thicknesses of 13 were off by 18%, and the densities of 18 by 19%, both mostly too small. The energies are unchecked. A second, harder search of 55 random layers found a packing over 0.1 eV lower for 3 of them, by up to 0.3 eV (16%). It moved their changes of work function, which depend strongly on the packing, by about 0.14 eV (12%) on average, and by up to 1.6 eV. Finer k-points moved 16 layers' energies by at most 0.02 eV (0.3% on average). The layer is a perfect crystal with at most three molecules in its cell, on a flat face. So small a cell can space the heads unevenly, which overstates a layer's crowding. A real layer has disordered chains, domains and pinholes, and may rebuild the face, as thiolates do on Cu, Ag and Au by binding adatoms. The search started from the stated form of the head, with acidic protons free to move, so another form may be lower. No barrier to forming the layer, or to its falling apart, was calculated. The energies leave out the entropy that a gas loses on binding, and any solvent, so they don't by themselves say which density forms. ", "face": {"name": "Si(111), with one H on each top Si atom", "made": "The slab was cut from the bulk crystal, with 3 bilayers and an H-capped back. The lowest bilayer and its H are held. It keeps the lattice constants of r²SCAN+rVV10, and was relaxed again in each layer's own cell."}, "molecule": {"formula": "C₁₄H₂₈", "smiles": "C=CCCCCCCCCCCCC", "R": "dodecyl"}, "equation": "Si–H* + R–CH=CH₂ → Si–CH₂CH₂R*", "notation": "* marks what is on the face, and a negative energy is downhill from the clean face and the gas. A tilt is from the face's normal, and the thickness runs from the clean face's highest atom to each molecule's highest, both other than H, and is averaged over the cell's molecules. The change of work function is that of the vacuum level over the face, against that under the slab. It leaves out band bending.", "layers": [{"molecules_per_nm²": 5.21, "area_per_molecule_Å²": 19.2, "molecules_in_the_cell": 2, "k_points": "2×5", "energy_of_the_equation_per_molecule_eV": {"rev-vdW-DF2": -2.32, "r²SCAN+rVV10": -2.45, "optB88-vdW": -2.76, "BEEF-vdW": -1.64}, "energy_per_area_in_rev-vdW-DF2_eV_per_nm²": -12.1, "change_of_work_function_eV": {"rev-vdW-DF2": -0.93, "r²SCAN+rVV10": -0.93, "optB88-vdW": -0.93, "BEEF-vdW": -0.93}, "tilt_of_each_tail_degrees": [31, 30], "thickness_Å": 16.0, "gauche_bonds_within_the_cell's_tails": 0, "each_molecule's_bonds_to_the_face_Å": ["C–Si 1.92", "C–Si 1.93"], "packings_relaxed_with_the_potential": 80, "DFT's_other_packings_above_it_eV_per_molecule": [0.03, 0.04, 0.7]}, {"molecules_per_nm²": 3.91, "area_per_molecule_Å²": 25.6, "molecules_in_the_cell": 2, "k_points": "3×3", "energy_of_the_equation_per_molecule_eV": {"rev-vdW-DF2": -2.35, "r²SCAN+rVV10": -2.45, "optB88-vdW": -2.77, "BEEF-vdW": -1.73}, "energy_per_area_in_rev-vdW-DF2_eV_per_nm²": -9.2, "change_of_work_function_eV": {"rev-vdW-DF2": -0.75, "r²SCAN+rVV10": -0.75, "optB88-vdW": -0.75, "BEEF-vdW": -0.75}, "tilt_of_each_tail_degrees": [50, 50], "thickness_Å": 12.7, "gauche_bonds_within_the_cell's_tails": 0, "each_molecule's_bonds_to_the_face_Å": ["C–Si 1.92", "C–Si 1.92"], "packings_relaxed_with_the_potential": 80, "DFT's_other_packings_above_it_eV_per_molecule": [0.0, 0.04]}, {"molecules_per_nm²": 3.13, "area_per_molecule_Å²": 32.0, "molecules_in_the_cell": 2, "k_points": "2×3", "energy_of_the_equation_per_molecule_eV": {"rev-vdW-DF2": -2.28, "r²SCAN+rVV10": -2.34, "optB88-vdW": -2.68, "BEEF-vdW": -1.91}, "energy_per_area_in_rev-vdW-DF2_eV_per_nm²": -7.1, "change_of_work_function_eV": {"rev-vdW-DF2": -0.67, "r²SCAN+rVV10": -0.67, "optB88-vdW": -0.67, "BEEF-vdW": -0.67}, "tilt_of_each_tail_degrees": [57, 58], "thickness_Å": 11.3, "gauche_bonds_within_the_cell's_tails": 0, "each_molecule's_bonds_to_the_face_Å": ["C–Si 1.92", "C–Si 1.91"], "packings_relaxed_with_the_potential": 80, "DFT's_other_packings_above_it_eV_per_molecule": [0.05, 0.16]}], "between_the_densities": {"molecules_per_nm²_with_the_lowest_energy_per_molecule": {"rev-vdW-DF2": 3.91, "r²SCAN+rVV10": 3.91, "optB88-vdW": 3.91, "BEEF-vdW": 3.13}, "one_density_is_within_0.05_eV_of_the_lowest_in_every_method": false, "energy_of_each_added_molecule_eV": {"from 3.13 to 3.91 per nm²": {"rev-vdW-DF2": -2.6, "r²SCAN+rVV10": -2.9, "optB88-vdW": -3.1, "BEEF-vdW": -1.0}, "from 3.91 to 5.21 per nm²": {"rev-vdW-DF2": -2.2, "r²SCAN+rVV10": -2.4, "optB88-vdW": -2.7, "BEEF-vdW": -1.3}}, "note": "An added molecule's energy is a small difference between two layers, which magnifies their errors several times."}, "structure_of_one_layer": {"molecules_per_nm²": 3.91, "cell_Å": [[7.687, 0.0, 0.0], [3.844, 6.657, 0.0], [0.0, 0.0, 48.0]], "atoms_Å": ["Si 5.77 1.11 2.50 held", "H 5.77 1.11 1.00 held", "Si 3.84 0.00 3.28 held", "Si 0.01 0.00 5.64", "Si 9.61 5.55 6.39", "Si 5.78 5.56 8.84", "Si 3.83 4.42 9.51", "H 3.70 4.35 11.01", "Si 7.69 4.44 2.50 held", "H 7.69 4.44 1.00 held", "Si 5.77 3.33 3.28 held", "Si 1.91 3.32 5.63", "Si 7.69 2.22 6.46", "Si 3.84 2.21 8.73", "Si 1.96 1.14 9.62", "Si 1.92 1.11 2.50 held", "H 1.92 1.11 1.00 held", "Si 0.00 0.00 3.28 held", "Si 3.83 -0.01 5.63", "Si 5.77 5.55 6.46", "Si 9.61 5.54 8.73", "Si 7.72 4.46 9.62", "Si 3.84 4.44 2.50 held", "H 3.84 4.44 1.00 held", "Si 1.92 3.33 3.28 held", "Si 5.77 3.33 5.64", "Si 3.84 2.22 6.39", "Si 7.70 2.23 8.84", "Si 5.75 1.09 9.51", "H 5.62 1.02 11.01", "C 7.81 4.46 11.53", "C 6.48 4.01 12.13", "C 6.49 3.58 13.60", "C 5.19 2.86 13.96", "C 5.13 2.31 15.38", "C 3.91 1.42 15.62", "C 3.84 0.84 17.03", "C 2.65 -0.10 17.24", "C 2.59 -0.67 18.66", "C 1.41 -1.62 18.90", "C 1.37 -2.18 20.32", "C 0.21 -3.14 20.57", "C 0.18 -3.71 21.99", "C -0.96 -4.70 22.21", "H 8.63 3.77 11.83", "H 8.12 5.46 11.90", "H 5.73 4.81 12.00", "H 6.09 3.16 11.54", "H 7.35 2.90 13.78", "H 6.65 4.45 14.26", "H 4.33 3.53 13.78", "H 5.05 2.02 13.25", "H 6.05 1.73 15.60", "H 5.13 3.14 16.11", "H 3.92 0.59 14.88", "H 2.99 1.99 15.40", "H 4.78 0.30 17.25", "H 3.78 1.66 17.76", "H 2.70 -0.94 16.51", "H 1.71 0.43 17.02", "H 2.53 0.17 19.38", "H 3.53 -1.20 18.89", "H 0.46 -1.09 18.68", "H 1.46 -2.45 18.18", "H 2.32 -2.69 20.54", "H 1.31 -1.34 21.04", "H -0.75 -2.63 20.35", "H 0.27 -3.98 19.84", "H 0.10 -2.87 22.71", "H 1.15 -4.19 22.20", "H -0.93 -5.13 23.22", "H -1.94 -4.21 22.09", "H -0.91 -5.53 21.49", "C 2.05 1.13 11.53", "C 0.71 0.68 12.13", "C 0.73 0.25 13.60", "C -0.57 -0.47 13.96", "C -0.64 -1.02 15.38", "C -1.86 -1.91 15.62", "C -1.93 -2.49 17.03", "C -3.11 -3.43 17.24", "C -3.18 -4.00 18.66", "C -4.35 -4.94 18.90", "C -4.40 -5.50 20.32", "C -5.56 -6.47 20.57", "C -5.59 -7.03 21.99", "C -6.73 -8.03 22.21", "H 2.86 0.44 11.83", "H 2.35 2.13 11.90", "H -0.04 1.48 12.00", "H 0.32 -0.17 11.54", "H 1.58 -0.43 13.78", "H 0.88 1.12 14.26", "H -1.43 0.20 13.78", "H -0.71 -1.31 13.25", "H 0.28 -1.59 15.60", "H -0.64 -0.18 16.11", "H -1.84 -2.74 14.88", "H -2.78 -1.34 15.40", "H -0.99 -3.03 17.25", "H -1.98 -1.67 17.76", "H -3.06 -4.26 16.51", "H -4.06 -2.90 17.02", "H -3.23 -3.16 19.38", "H -2.23 -4.52 18.89", "H -5.30 -4.42 18.68", "H -4.30 -5.78 18.18", "H -3.44 -6.02 20.54", "H -4.46 -4.67 21.04", "H -6.51 -5.96 20.35", "H -5.49 -7.31 19.84", "H -5.67 -6.20 22.71", "H -4.62 -7.52 22.20", "H -6.70 -8.46 23.22", "H -7.71 -7.54 22.09", "H -6.68 -8.85 21.49"]}, "run_times": ["rev-vdW-DF2 relaxation of a molecule in VASP, with the learned potential PET-MAD-S choosing the steps, 2 runs (42 atoms): 369 to 515 s each on 32 vCPUs (AMD EPYC).", "single points of a molecule in VASP, in rev-vdW-DF2, optB88-vdW, BEEF-vdW (42 atoms): 471 s on 32 vCPUs (AMD EPYC).", "single points of a molecule in VASP, in r²SCAN+rVV10 (42 atoms): 364 s on 32 vCPUs (AMD EPYC).", "search over packings with the learned potential PET-MAD-S and D3, 3 runs (108 to 124 atoms): 362 to 1,077 s each on 32 vCPUs (AMD EPYC, Intel Xeon).", "rev-vdW-DF2 relaxation in VASP, with the learned potential PET-MAD-S choosing the steps, 11 runs (108 to 124 atoms): 352 to 10,880 s each on 32 vCPUs (AMD EPYC, Intel Xeon).", "rev-vdW-DF2 relaxation in VASP, with the learned potential PET-MAD-S choosing the steps, 8 runs (24 to 40 atoms): 111 to 505 s each on 16 vCPUs (AMD EPYC, Intel Xeon).", "single points in VASP, in rev-vdW-DF2, optB88-vdW, BEEF-vdW, 3 runs (108 to 124 atoms): 479 to 1,614 s each on 32 vCPUs (AMD EPYC).", "single points in VASP, in r²SCAN+rVV10, 6 runs (24 to 124 atoms): 152 to 805 s each on 32 vCPUs (AMD EPYC, Intel Xeon).", "single points in VASP, in rev-vdW-DF2, with spin, 3 runs (108 to 124 atoms): 565 to 702 s each on 32 vCPUs (AMD EPYC).", "single points in VASP, in rev-vdW-DF2, optB88-vdW, BEEF-vdW, 3 runs (24 to 40 atoms): 429 to 613 s each on 16 vCPUs (AMD EPYC, Intel Xeon)."]}